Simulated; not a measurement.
{"formula": "Ba3Ir2NbO9", "space_group": "P6_3/mmc", "property": "magnetic ground state among collinear orders", "method": {"name": "r²SCAN", "program": "The DFT code, and the DFT code for spin–orbit coupling, in r²SCAN's locally collinear form", "known_error": "On insulators without a U in our tests, it told rightly whether a magnet has a net moment or is an antiferromagnet in 124 of 135, missed measured ordered moments by 0.4 μB on average, and gave an order to 9 of 22 that really have none. Its competing phases and elements may have used one too. Put on one zero, their energies agreed within 0.13 meV per atom in nine of ten, but about one magnetic run in fifty ended in another state."}, "notes": ["The moments are spins alone, and a site's is that within a sphere whose radius is about 0.4 of its atom's shortest bond.", "The values with spin–orbit coupling rest on a further run, with no atom moved and the spins started along c. All the others leave it out."], "caution": "Some of these results are doubtful; see the notes after them.", "values": {"magnetic_order": "antiferromagnetic", "kind_of_order_is_decided_in_this_method": true, "net_moment_μB_per_formula_unit": 0.0, "site_moments_μB": {"Ir": [0.28, -0.28]}, "with_spin_orbit": {"sizes_of_spin_moments_μB": {"Ir": 0.15}}, "without_it_on_the_same_k_points": {"sizes_of_spin_moments_μB": {"Ir": 0.28}}, "list_of_orders": [{"order": "the ground state's order (spins opposed in 2/3 of the Ir–Ir pairs at 5.64 Å)", "energy_meV_per_magnetic_atom": -0.4}, {"order": "parallel spins", "energy_meV_per_magnetic_atom": 0}, {"order": "spins opposed in 1/3 of the Ir–Ir pairs at 5.64 Å", "energy_meV_per_magnetic_atom": 0.1}, {"order": "spins opposed in all of the Ir–Ir pairs at 5.64 Å", "energy_meV_per_magnetic_atom": 3.1}]}, "structure": {"cell": {"a": 5.756, "c": 14.358}, "sites": [["Ba", "2b", 0, 0, 0.25], ["Ba", "4f", "1/3", "2/3", 0.0958], ["Ir", "4f", "1/3", "2/3", 0.659], ["Nb", "2a", 0, 0, 0], ["O", "6h", 0.5101, 0.0202, 0.25], ["O", "12k", 0.1638, 0.3276, 0.579]], "relaxed_in": "r²SCAN", "starting_structure": "a guess, made by putting other elements into another crystal's structure, and relaxing or resizing it with learned potentials"}, "ground_state": {"method": "r²SCAN", "program": "The DFT code, and the DFT code for spin–orbit coupling, in r²SCAN's locally collinear form", "energy_above_hull_meV_per_atom": 5}, "notes_on_the_results": {"notes": ["The two runs' gaps are 0.16 eV with the coupling and 0.20 eV without it. The gap with the coupling is given as it stands, so its difference from the ground state's own gap includes the change of PAW data.", "With spin–orbit coupling, Ir's spin density can point many ways within each atom, and r²SCAN has no unique form for that. The run with it takes the locally collinear form, which follows the spin's direction at each point. The gap and Ir's spin can depend strongly on that choice, and on the code. The projected form, which is the DFT code's default and takes only the spin along one axis, tends to give narrower gaps, and the multicollinear form wider ones. None is known to be the most accurate.", "The integral of the spin density's size, whatever its direction, is 0.95 μB per formula unit with the coupling and 0.99 without it.", "By their coarse meshes of k-points, the list's energies can be several meV off.", "The crystal's relaxation began in space group C2/c with 30 atoms in the primitive cell, and ended within 0.03 Å of the higher symmetry of space group P6_3/mmc.", "Spins are parallel out to 2.61 Å, and opposed in 2/3 of the Ir–Ir pairs at 5.65 Å and in 2/3 at 5.76 Å. The spins form alternating (2 −1 0) layers, 2.9 Å apart.", "This is the lowest state found from 11 collinear starts. The list's distances and energies, per Ir, are from rougher runs with fewer k-points, on the structure relaxed from parallel spins. With the two compared states relaxed and with the full k-points, this state lies 1.4 meV per Ir below parallel spins. The list leaves out the state without moments, which lies at +59.", "In r²SCAN, a gap as narrow as this crystal's is often half the real one, or less."]}}